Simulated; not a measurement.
{"formula": "Zr(SeO3)2", "space_group": "P2_1/c", "property": "band gap", "method": {"name": "HSE06, without phonons or spin–orbit coupling, but for the values that name the coupling", "program": "dft"}, "structure": {"cell": {"a": 5.002, "b": 8.705, "c": 7.029, "beta": 110.5}, "sites": [["Zr", "2a", 0, 0, 0], ["Se", "4e", 0.349, 0.1318, 0.662], ["O", "4e", 0.108, 0.0411, 0.7421], ["O", "4e", 0.2375, 0.1832, 0.156], ["O", "4e", 0.3604, 0.641, 0.6215]], "relaxed_in": "r²SCAN", "starting_structure": "a guess, made by putting other elements into another crystal's structure, and relaxing or resizing it with learned potentials"}, "values": {"band_gap_eV": 5.33, "gap_type": "direct", "valence_top_at": "Γ", "conduction_bottom_at": "Γ", "least_direct_gap_eV": 5.33, "band_gap_with_spin_orbit_eV": 5.31}, "ground_state": {"method": "r²SCAN", "program": "dft", "energy_above_hull_meV_per_atom": 0, "band_gap_eV": 4.33, "magnetic_order": "none"}, "notes_on_the_results": {"notes": ["The gap with spin–orbit coupling is HSE06's, less the 0.02 eV that the coupling takes from the gap in r²SCAN on this structure."], "on_the_method": {"known_error": "In our tests on crystals other than halides to which it gave 4 to 6 eV, HSE06 missed 14 measured band gaps by 0.4 eV on average, nearly always too narrow, and 28 edges of absorption by as much, either way."}}, "run_times": {"this_property": ["HSE06 single point with band energies (18 atoms, 24 k-points, bands at 7 k-points): 28 s on 16 vCPUs (AMD EPYC).", "r²SCAN+SOC single point with band energies (18 atoms, 40 k-points, with a search for the band edges over many further k-points): 20 s on 16 vCPUs (AMD EPYC).", "Together these used 13 vCPU-minutes.", "Of these, the runs added for a study of the band edges with spin–orbit coupling (methods run: r²SCAN+SOC) used 5.3 vCPU-minutes.", "A calculation may also rest on runs that weren't added for it."]}}